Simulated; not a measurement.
{"formula": "RuV3S6", "space_group": "P6_322", "property": "orbital make-up of the electronic states", "method": {"name": "r²SCAN, with Löwdin's projections of the states", "program": "our DFT code", "known_error": "In our tests on 61 crystals, our DFT code and VASP agreed within 0.05 eV on a centre and 1 point on a share nine times in ten, but another choice of orbitals often changes a share by 10 to 60% of itself, and typically moves a centre by 0.1 eV, or by 0.3 for an early metal's d and 0.7 for a metal's p."}, "notes": ["Our DFT code projects the states on free atoms' orbitals, made orthogonal by Löwdin's method, and our own script averages over energy, so counts and shares are approximate.", "A shell's centre is the mean energy of the middle 80% of its filled states, over all its element's atoms, and its marks are the means around their 10% and 90% points. Its count includes its share of the bonds, so a formally empty shell has one too.", "Energies are from the Fermi level, and states are counted down to −12 eV, or −17 for V 3d and S 3p. A shell may have gaps between its marks, so its centre is a mean and needn't be a level. Weight in a distant band can pull a mark far out, and the centre too.", "Densities of states are of both spins, and are converged to about 5%, except beside narrow peaks and in dips. Those at the Fermi level are averaged over about 0.1 eV, so beside a steep edge they take in its tail.", "The rest of the states lies in shells that aren't named, such as most elements' outer s, or in no orbital, as between the atoms. Most metals' empty p shells aren't projected on, so their neighbours' counts and shares take in part of that weight.", "The remaining notes are on the crystal's structure and ground state.", "Without a U, r²SCAN can turn an insulating sulfide or selenide with moments into a metal, as r²SCAN did GaV₄S₈ in our tests, though most such metals had no gap in HSE06 either.", "r²SCAN can give a metal moments that are too large, or that the real one lacks, and can choose the wrong order."], "caution": "The crystal's structure or ground state is in some doubt; see the notes after the results.", "values": {"filled_shells": {"Ru 4d": {"electrons_per_atom": 7.0, "centre_eV": -3.04, "lower_mark_eV": -6.3, "upper_mark_eV": -1.0}, "V 3d": {"electrons_per_atom": 3.9, "centre_eV": -2.74, "lower_mark_eV": -7.2, "upper_mark_eV": -0.6}, "S 3p": {"electrons_per_atom": 4.4, "centre_eV": -4.52, "lower_mark_eV": -6.7, "upper_mark_eV": -2.2}}, "states_at_the_fermi_level_per_eV_per_atom": 0.23, "mean_states_per_eV_per_atom_in_ranges_from_the_fermi_level": {"−1.5 to 0 eV": 0.51, "−0.3 to 0 eV": 0.34, "0 to 0.3 eV": 0.37, "0 to 1.5 eV": 0.66}, "shares_at_the_fermi_level_percent": {"V 3d": 49, "Ru 4d": 23, "S 3p": 22, "the rest": 5}, "states_at_the_fermi_level_per_eV_per_atom_of_its_element": {"Ru 4d": 0.54, "V 3d": 0.38, "S 3p": 0.086}}, "structure": {"cell": {"a": 5.585, "c": 11.707}, "sites": [["Ru", "2c", "1/3", "2/3", 0.25], ["V", "2a", 0, 0, 0], ["V", "4f", "1/3", "2/3", 0.5018], ["S", "12i", 0.0028, 0.3355, 0.3757]], "relaxed_in": "r²SCAN", "starting_structure": "a guess, made by putting other elements into a known structure and scaling its cell"}, "ground_state": {"method": "r²SCAN", "program": "our DFT code", "energy_above_hull_meV_per_atom": 118, "magnetic_order": "antiferromagnetic", "kind_of_order_is_decided_in_this_method": false}, "notes_on_the_results": {"notes": ["Within 1.5 eV of the Fermi level the density of states, per eV and atom and averaged over about 0.1 eV, is highest (1.13) at the upper end of that range. Within 1.5 eV of the Fermi level it is lowest (0.083) at −0.30 eV.", "The remaining notes are on the crystal's structure and ground state.", "The magnetic order is undecided, since the lowest states are too close to rank with confidence.", "In its magnetic order, a distortion shifts atoms by up to 0.02 Å, which is averaged out in the structure that is given."]}, "run_times": {"this_property": ["Our DFT code, r²SCAN single point with density of states (20 atoms, 192 k-points, 1,176-point k-mesh for the density of states, spin-polarised): 6.8 min on 16 vCPUs (Intel Xeon)."]}}